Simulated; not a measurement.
{"material": "P-1 Te₃SeO₈(001) on Pnma BaBr₂(101)", "family": "junctions of semiconductors and insulators", "design": {"substrate": "BaBr2", "film": "Te3SeO8", "fit": 1}, "method": "One abrupt interface between two stoichiometric slabs in vacuum, at 0 K, with the film strained to the substrate. Indices are on the axes of each space group's standard setting. Each crystal was relaxed beforehand in r²SCAN+rVV10 in VASP. The learned potential PET-MAD ranked its faces and endings, and with D3 chose the arrangement, and but for magnetic metals and some other magnets set the film's thinning and inner displacements and each slab's far face, which DFT holds as they are. r²SCAN+rVV10 in our DFT code (PAW, 480 eV, dipole correction) relaxed up to 6 Å on each side of the interface, and the same atoms of each slab alone, for up to three pairs of endings. The values are those of the pair with the highest work of separation less the cost of its two cuts, which is the potential's less what the bare slabs gain in DFT. Band edges are those of the unstrained bulk crystals in HSE06, plus any spin–orbit shift from r²SCAN in VASP, lined up by the atoms' potentials in each slab's middle, and followed to the interface along any field there.", "check_against_measurements": {"summary": "The valence offsets were compared with published measurements on 103 pairs, whatever face was measured, and the conduction offsets on 40, many of them derived from measured gaps. They were 0.91 and 0.93 eV off (root mean square). Half of the valence offsets were within 0.38 eV, but 19 missed by over 1 eV, and the worst by 3.9 eV. Sorted afterwards, those with a face that is said to be made neutral by a partly filled plane, or with a warning of a field, did no better than predicting no change, and those with a gap of over 6 eV were about 1.2 eV off. The work and the dipole are unchecked. About a fifth of the library was added after this comparison: most of its magnets, ordered alloys and semimetals, every crystal of over 24 atoms, and those with Pr, Nd or a noble gas.", "properties": {"valence offset": {"bar": "missed, with a mean error in a change of 0.92 eV, against a bar of 0.35 and 1.76 for predicting no change", "least_change_taken_as_resolved": "0.95 eV"}, "conduction offset": {"bar": "missed, with a mean error in a change of 0.70 eV, against a bar of 0.35 and 1.42 for predicting no change", "least_change_taken_as_resolved": "0.95 eV"}}}, "warnings": ["Nothing tests how far the two crystals would react in time, or whether this interface could be grown. Other faces, endings or oxygen contents can give very different values."], "substrate": {"formula": "BaBr2", "space_group": "Pnma", "lattice_lengths_A": [8.241, 4.939, 9.924], "face": "(101)", "cells_in_the_ending": 1, "outer_planes_before_relaxing": "Br, Ba at 1.3 Å, Br at 1.8 Å, Br at 2.4 Å", "on_the_relaxed_bare_face": "each element's outermost atom lies at a depth of 0.0 Å for Br and 1.4 Å for Ba", "hse06_gap_eV": 5.19, "r2scan_rvv10_gap_without_spin_orbit_coupling_eV": 4.68, "spin_orbit_coupling_included": true, "bare_ionisation_energy_eV": 7.63, "bare_electron_affinity_eV": 2.44}, "film": {"formula": "Te3SeO8", "space_group": "P-1", "lattice_lengths_A": [4.82, 6.884, 11.48], "face": "(001)", "cells_in_the_ending": 1, "outer_planes_before_relaxing": "SeO, O at 0.8 Å, TeO₂ at 1.5 Å, TeO₂ at 2.8 Å", "on_the_relaxed_bare_face": "each element's outermost atom lies at a depth of 0.0 Å for O, 0.2 Å for Se and 1.3 Å for Te", "note": "The lattice lengths are the unstrained crystal's, and the bare levels the strained film's.", "hse06_gap_eV": 3.92, "r2scan_rvv10_gap_without_spin_orbit_coupling_eV": 3.23, "spin_orbit_coupling_included": true, "bare_ionisation_energy_eV": 6.84, "bare_electron_affinity_eV": 2.92}, "fit": "2 cells of Te₃SeO₈(001) on 1 of BaBr₂(101), with [100] along [010], in 63.7 Å² and 132 atoms; the film is strained by +2.5% and −0.2% in the plane and −0.7% along its normal", "values": {"valence_offset_eV": 0.21, "conduction_offset_eV": -1.07, "work_of_separation_J_per_m2": 0.28, "shortest_distance_across_A": 2.75, "interface_dipole_eV": -0.59, "alignment": "straddling (type I), with the lower conduction edge in Te₃SeO₈ and the higher valence edge in Te₃SeO₈"}, "standard_errors": {}, "definitions": {"valence_offset_eV": "The film's valence edge less the substrate's.", "conduction_offset_eV": "The film's conduction edge less the substrate's.", "work_of_separation_J_per_m2": "The energy to part the interface into two relaxed slabs, with the film still strained.", "shortest_distance_across_A": "The shortest distance between an atom of the substrate and one of the film.", "interface_dipole_eV": "How far joining raises the film's levels against the substrate's, from where a common vacuum level puts them."}, "search": ["the learned potential PET-MAD, with D3's dispersion, relaxed 32 placings of 2 pairs of endings, and has a work of separation of 0.27 J/m² for this one", "BaBr₂ ends, before relaxing and in one cell of its face, in Br, Ba at 1.3 Å, Br at 1.8 Å, Br at 2.4 Å", "Te₃SeO₈ ends, before relaxing and in one cell of its face, in SeO, O at 0.8 Å, TeO₂ at 1.5 Å, TeO₂ at 2.8 Å"], "other_endings": ["in the same DFT with BaBr₂ ending in Br, BaBr at 2.1 Å, which ranks 0.05 J/m² behind: valence offset +0.50 eV, conduction offset −0.77 eV, dipole −0.91 eV and work of separation 0.22 J/m², with a bare ionisation energy of 8.25 eV for BaBr₂ and O–Ba nearest across (its joined cell's furthest atom, of Br, moved 0.61 Å)"], "bonding": "shortest distance across 2.75 Å (O–Ba, the film's atom first); contacts within 1.17 times their covalent radii and 0.7 Å of both atoms' shortest: O–Ba 1.6 per nm² at 2.75 Å", "structure": {"cell_A": [[4.939, 0.0, 0.0], [0.0, 12.9, 0.0], [0.0, 0.0, 56.0]], "symbols": "Br Ba Br Br Br Ba Ba Br Br Br Ba Br Br Ba Br Br Br Ba Ba Br Br Br Ba Br Br Ba Br Br Br Ba Ba Br Br Br Ba Br O Se O Te O O Te O O Te O O O O Te O O Te O O Te O Se O O Se O Te O O Te O O Te O O O O Te O O Te O O Te O Se O O Se O Te O O Te O O Te O O O O Te O O Te O O Te O Se O O Se O Te O O Te O O Te O O O O Te O O Te O O Te O Se O", "substrate_atoms": 36, "positions_from_the_learned_potential_A": [[3.71, 1.48, 7.11], [3.7, 4.32, 8.52], [1.23, 6.37, 8.38], [3.7, 9.59, 9.41], [1.24, 2.55, 9.87], [3.7, 12.8, 9.82], [1.23, 8.32, 11.21], [3.7, 5.56, 11.49], [1.24, 11.72, 11.75], [3.7, 1.69, 12.46], [1.23, 3.7, 13.02], [3.7, 9.19, 13.28], [1.23, 6.61, 14.22], [3.7, 12.12, 14.59], [1.23, 1.22, 15.1], [3.7, 4.11, 15.66], [1.23, 10.26, 16.01], [3.7, 7.48, 16.09], [1.23, 3.05, 17.74], [3.7, 0.27, 17.82], [1.23, 6.42, 18.18], [3.7, 9.31, 18.73], [1.23, 11.31, 19.25], [3.7, 3.92, 19.62], [1.23, 1.34, 20.56], [3.71, 6.82, 20.85], [1.24, 8.81, 21.34], [3.7, 11.72, 22.02], [1.24, 4.92, 22.37], [3.7, 2.25, 22.65], [1.23, 10.66, 23.93], [3.72, 7.96, 23.99], [1.24, 0.95, 24.43], [3.7, 4.09, 25.48], [1.28, 6.16, 25.42], [1.24, 9.19, 26.61], [2.58, 0.45, 48.89], [3.82, 12.21, 48.62], [2.94, 10.82, 48.08], [3.99, 8.27, 47.55], [0.63, 9.33, 47.52], [4.59, 12.75, 47.21], [1.69, 10.58, 46.28], [2.03, 0.64, 46.12], [2.96, 9.16, 46.02], [3.58, 0.43, 44.91], [3.1, 11.48, 44.85], [0.79, 9.61, 44.73], [2.45, 0.96, 43.44], [0.13, 12.01, 43.35], [4.6, 10.13, 43.27], [0.33, 1.43, 42.14], [1.19, 9.96, 42.07], [1.53, 12.84, 41.92], [3.56, 10.79, 40.98], [2.68, 1.19, 40.71], [1.72, 8.75, 40.67], [0.32, 12.65, 40.11], [4.32, 11.3, 39.55], [0.64, 10.18, 39.3], [2.81, 8.53, 37.8], [1.6, 0.96, 37.55], [0.67, 12.51, 36.97], [1.73, 9.96, 36.42], [3.26, 11.06, 36.38], [4.83, 7.93, 36.12], [4.4, 12.32, 35.18], [2.26, 8.75, 35.02], [0.66, 10.83, 34.95], [3.8, 8.58, 33.82], [0.87, 0.25, 33.75], [3.49, 11.3, 33.65], [2.63, 9.08, 32.38], [2.83, 0.83, 32.26], [2.36, 11.88, 32.18], [0.41, 9.59, 31.17], [3.91, 11.71, 30.99], [1.68, 8.2, 30.85], [1.35, 12.48, 29.83], [2.66, 9.6, 29.68], [4.34, 10.47, 29.56], [0.07, 7.89, 29.34], [2.13, 0.1, 28.44], [3.43, 11.91, 28.22], [0.11, 6.89, 48.89], [1.36, 5.76, 48.62], [0.47, 4.37, 48.08], [1.52, 1.82, 47.55], [3.1, 2.88, 47.52], [2.12, 6.3, 47.21], [4.16, 4.13, 46.28], [4.5, 7.09, 46.12], [0.49, 2.71, 46.02], [1.11, 6.88, 44.91], [0.63, 5.03, 44.85], [3.26, 3.16, 44.73], [4.92, 7.41, 43.44], [2.6, 5.56, 43.35], [2.13, 3.68, 43.27], [2.8, 7.88, 42.14], [3.66, 3.51, 42.07], [4.0, 6.39, 41.92], [1.09, 4.34, 40.98], [0.21, 7.63, 40.71], [4.19, 2.3, 40.67], [2.79, 6.2, 40.11], [1.85, 4.85, 39.55], [3.11, 3.73, 39.3], [0.34, 2.08, 37.8], [4.07, 7.41, 37.55], [3.13, 6.06, 36.97], [4.2, 3.51, 36.42], [0.79, 4.61, 36.38], [2.36, 1.48, 36.12], [1.93, 5.87, 35.18], [4.73, 2.3, 35.02], [3.13, 4.38, 34.95], [1.33, 2.13, 33.82], [3.34, 6.7, 33.75], [1.02, 4.85, 33.65], [0.21, 2.65, 32.34], [0.39, 7.22, 32.27], [4.83, 5.37, 32.19], [2.99, 3.14, 31.04], [1.4, 5.19, 30.94], [4.26, 1.68, 30.77], [3.75, 5.66, 29.8], [0.37, 2.93, 29.57], [1.98, 3.97, 29.56], [2.98, 1.51, 29.0], [4.4, 6.53, 28.5], [0.88, 5.68, 28.08]], "relaxed_positions_A": [[3.71, 1.48, 7.11], [3.7, 4.32, 8.52], [1.23, 6.37, 8.38], [3.7, 9.59, 9.41], [1.24, 2.55, 9.87], [3.7, 12.8, 9.82], [1.23, 8.32, 11.21], [3.7, 5.56, 11.49], [1.24, 11.72, 11.75], [3.7, 1.69, 12.46], [1.23, 3.7, 13.02], [3.7, 9.19, 13.28], [1.23, 6.61, 14.22], [3.7, 12.12, 14.59], [1.23, 1.22, 15.1], [3.7, 4.11, 15.66], [1.23, 10.26, 16.01], [3.7, 7.48, 16.09], [1.23, 3.05, 17.74], [3.7, 0.27, 17.82], [1.23, 6.42, 18.18], [3.7, 9.31, 18.73], [1.23, 11.31, 19.25], [3.7, 3.92, 19.62], [1.23, 1.34, 20.56], [3.71, 6.82, 20.84], [1.24, 8.8, 21.35], [3.71, 11.71, 22.02], [1.24, 4.91, 22.36], [3.71, 2.24, 22.63], [1.23, 10.64, 23.92], [3.73, 7.96, 23.99], [1.24, 0.93, 24.43], [3.71, 4.1, 25.51], [1.29, 6.17, 25.4], [1.27, 9.19, 26.63], [2.57, 0.44, 48.86], [3.81, 12.2, 48.6], [2.93, 10.82, 48.06], [3.98, 8.26, 47.53], [0.62, 9.32, 47.49], [4.58, 12.75, 47.19], [1.68, 10.57, 46.26], [2.02, 0.63, 46.09], [2.95, 9.15, 46.0], [3.57, 0.42, 44.88], [3.09, 11.47, 44.82], [0.78, 9.61, 44.71], [2.44, 0.96, 43.42], [0.12, 12.0, 43.32], [4.59, 10.12, 43.25], [0.32, 1.43, 42.12], [1.18, 9.96, 42.05], [1.52, 12.83, 41.89], [3.55, 10.78, 40.95], [2.66, 1.18, 40.68], [1.71, 8.75, 40.64], [0.31, 12.64, 40.09], [4.31, 11.3, 39.52], [0.63, 10.17, 39.27], [2.8, 8.53, 37.78], [1.59, 0.96, 37.52], [0.65, 12.51, 36.95], [1.72, 9.95, 36.4], [3.25, 11.05, 36.35], [4.82, 7.92, 36.09], [4.39, 12.31, 35.15], [2.25, 8.74, 34.99], [0.65, 10.82, 34.92], [3.79, 8.58, 33.8], [0.86, 0.25, 33.73], [3.48, 11.29, 33.62], [2.63, 9.06, 32.36], [2.83, 0.83, 32.27], [2.36, 11.89, 32.17], [0.41, 9.59, 31.16], [3.91, 11.72, 30.99], [1.67, 8.22, 30.82], [1.34, 12.49, 29.82], [2.65, 9.63, 29.7], [4.33, 10.48, 29.57], [0.05, 7.89, 29.34], [2.13, 0.11, 28.42], [3.44, 11.93, 28.23], [0.1, 6.89, 48.86], [1.34, 5.75, 48.6], [0.46, 4.37, 48.06], [1.51, 1.81, 47.53], [3.09, 2.87, 47.49], [2.11, 6.3, 47.19], [4.15, 4.12, 46.26], [4.49, 7.08, 46.09], [0.48, 2.7, 46.0], [1.1, 6.87, 44.88], [0.62, 5.02, 44.82], [3.25, 3.16, 44.71], [4.91, 7.41, 43.42], [2.58, 5.55, 43.32], [2.12, 3.67, 43.25], [2.79, 7.88, 42.12], [3.65, 3.51, 42.05], [3.99, 6.38, 41.89], [1.08, 4.33, 40.95], [0.19, 7.63, 40.68], [4.18, 2.3, 40.64], [2.78, 6.19, 40.09], [1.84, 4.85, 39.52], [3.1, 3.72, 39.27], [0.33, 2.08, 37.78], [4.06, 7.41, 37.52], [3.12, 6.06, 36.95], [4.19, 3.5, 36.4], [0.78, 4.6, 36.35], [2.35, 1.47, 36.09], [1.92, 5.86, 35.15], [4.72, 2.29, 34.99], [3.12, 4.37, 34.92], [1.32, 2.13, 33.8], [3.33, 6.7, 33.73], [1.01, 4.84, 33.62], [0.2, 2.64, 32.33], [0.4, 7.22, 32.27], [4.83, 5.38, 32.17], [2.97, 3.13, 31.02], [1.4, 5.18, 30.93], [4.25, 1.7, 30.75], [3.74, 5.66, 29.77], [0.36, 2.95, 29.59], [1.97, 3.98, 29.54], [2.97, 1.53, 28.99], [4.4, 6.54, 28.48], [0.89, 5.69, 28.08]], "largest_force_eV_per_A": 0.057}, "run_times": ["structure search with the learned potential PET-MAD and D3 (132 atoms): 504 s on 16 vCPUs (AMD EPYC).", "r²SCAN+rVV10 potentials and edges of a bulk crystal in our DFT code, 2 runs (12 to 24 atoms): 6 to 10 s each on 16 vCPUs (AMD EPYC).", "HSE06 band edges of a bulk crystal in our DFT code, 2 runs (12 to 24 atoms): 11 to 25 s each on 16 vCPUs (AMD EPYC, Intel Xeon).", "r²SCAN+rVV10 relaxation of a slab in our DFT code, 5 runs (36 to 132 atoms): 34 to 472 s each on 16 vCPUs (Intel Xeon).", "r²SCAN+rVV10 single point of a slab in our DFT code, 5 runs (36 to 132 atoms): 23 to 134 s each on 16 vCPUs (AMD EPYC, Intel Xeon)."]}